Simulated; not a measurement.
{"formula": "Fr2PtP2", "space_group": "Cmcm", "property": "relaxed structure and formation energy", "method": {"name": "r²SCAN+rVV10", "program": "dft", "known_error": "On compounds with a large volume per atom in our tests, it missed measured formation enthalpies by 0.06 eV per atom and volumes by 1.7% on average."}, "notes": ["The values with spin–orbit coupling rest on a further run, with no atom moved. All the others leave it out.", "The hull is built from a list of measured and predicted phases of these elements, in the same method. Most of those were relaxed by a learned potential and then loosely by DFT, which in a few left the potential's cell as it was.", "A label such as Fr1 counts that element's sites, in the structure's order.", "Our list of phases has no other structure of this formula, so none was compared.", "Nearly all the compounds of Fr from which the hull is built are copies of like elements' compounds, so a missing competing phase is likelier than usual.", "Francium has no stable isotope, so this crystal is radioactive."], "caution": "Some of these results are doubtful; see the notes after them.", "values": {"formation_energy_eV_per_atom": -0.629, "energy_above_hull_meV_per_atom": 0, "band_gap_eV": 0.94, "gap_is_direct": false, "least_direct_gap_eV": 1.15, "density_g_per_cm3": 7.15, "volume_Å3_per_atom": 32.65, "magnetic_order": "none", "formation_energy_with_spin_orbit_eV_per_atom": -0.62, "band_gap_with_spin_orbit_eV": 0.91, "least_direct_gap_with_spin_orbit_eV": 1.13, "dimensions_of_bonding": 3, "is_polar": false, "nearest_neighbours_Å": {"P–P": 2.18, "Pt–P": 2.4, "Fr–Pt": 3.56, "Fr–P": 3.59}, "neighbours": {"Fr1": "2 Pt at 3.56 Å, 6 P (2 at 3.70 and 4 at 3.78 Å) and 4 Fr (2 at 3.95 and 2 at 4.37 Å)", "Fr2": "6 P (2 at 3.59 and 4 at 3.95 Å), 6 Fr (2 at 3.95, 2 at 4.05 and 2 at 4.37 Å) and 4 Pt at 4.00 Å", "Pt": "4 P at 2.40 Å, 2 Pt at 3.16 Å and 2 Fr at 3.56 Å", "P": "1 P at 2.18 Å, 2 Pt at 2.40 Å and 6 Fr at 3.59 to 3.95 Å"}, "lowest_mixture_of_other_formulas": [{"formula": "FrPtP", "space_group": "P2_1/c", "share_of_atoms": 0.6, "formation_energy_eV_per_atom": -0.665, "structure_is_by_analogy": true}, {"formula": "Fr5P4", "space_group": "C2/m", "share_of_atoms": 0.257, "formation_energy_eV_per_atom": -0.486, "structure_is_by_analogy": true}, {"formula": "Fr2P3", "space_group": "Fmmm", "share_of_atoms": 0.143, "formation_energy_eV_per_atom": -0.564, "structure_is_by_analogy": true}], "energy_above_that_mixture_meV_per_atom": -24}, "structure": {"cell": {"a": 6.906, "b": 14.955, "c": 6.323}, "sites": [["Fr", "4c", 0, 0.2135, 0.25], ["Fr", "4c", 0, 0.5848, 0.25], ["Pt", "4a", 0, 0, 0], ["P", "8g", 0.158, 0.9037, 0.25]], "relaxed_in": "r²SCAN+rVV10", "before_relaxation": {"source": "a guess, made by putting other elements into another crystal's structure, with its cell estimated from like compounds, by learned potentials and a fit to DFT's volumes", "space_group": "Cmcm", "cell": {"a": 6.948, "b": 15.067, "c": 6.453}, "sites": [["Fr", "4c", 0, 0.2132, 0.25], ["Fr", "4c", 0, 0.5842, 0.25], ["Pt", "4a", 0, 0, 0], ["P", "8g", 0.16, 0.9033, 0.25]]}}, "notes_on_the_results": {"notes": ["DFT reaches this structure both by itself and after a learned potential has taken the relaxation's first steps. No distortion of lower symmetry was looked for, except any that an order of spins or orbitals brings, so the crystal may be unstable against one.", "Through its 4 P, Pt shares edges with 2 Pt. That count leaves out Fr.", "The formation energy is relative to bcc Fr (a calculated form, as the solid has never been made), fcc Pt and black P (measured enthalpies usually start from red P or else from white P, which lies higher).", "The relaxed crystal is itself among the listed phases, one built by analogy with a form of Cs₂PdP₂.", "No moments survive from a start with parallel spins.", "The band gap is indirect, from Γ to a point near k = (0.37, 1, 0.28). The least direct gap lies at a point near k = (0.6, 0, 0). Here k is in the reciprocal axes of the conventional cell.", "At its size, the gap in r²SCAN+rVV10 is typically 20 to 40% too narrow, by our tests, and can be under half the real one."]}, "run_times": {"relaxation_and_ground_state": ["The learned potential PET-MAD, first guess at the structure, which DFT may not use (10 atoms): 9 s on 4 vCPUs (AMD EPYC).", "r²SCAN+rVV10 single point, 4 runs (10 atoms): from 23 s (24 k-points) to 81 s (36 k-points, spin-polarised) on 4 vCPUs, summing to 2.8 min.", "r²SCAN+rVV10 relaxation, 2 runs (10 atoms): 1.9 min (36 k-points, 7 steps) and 2.0 min (3×3×3 k-mesh, 4 steps) on 4 vCPUs (Intel Xeon).", "r²SCAN+rVV10 relaxation (10 atoms, 75 k-points, 2 steps): 18 s on 16 vCPUs (Intel Xeon).", "r²SCAN+rVV10 single point with band energies (10 atoms, 36 k-points, bands at 52 k-points): 18 s on 16 vCPUs (Intel Xeon).", "r²SCAN+rVV10 single point with band energies, 2 runs (10 atoms, 36 k-points): 27 s (bands at 22 k-points) and 31 s (bands at 26 k-points) on 4 vCPUs (Intel Xeon).", "r²SCAN+rVV10+SOC single point with band energies (10 atoms, 24 k-points, bands at 12 k-points): 50 s on 16 vCPUs (Intel Xeon).", "Together these used 54 vCPU-minutes."]}}